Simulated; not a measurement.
{"subject": "Segregation of In to the Σ27 (115)[1-10] symmetric tilt boundary of Cu (fcc)", "series": ["Guests at the Σ27 (115)[1-10] symmetric tilt boundary of Cu (fcc), in which the guest changes", "In at the grain boundaries of Cu (fcc), in which the boundary changes", "In at the Σ27 (115)[1-10] symmetric tilt boundary of fcc metals, in which the host changes"], "method": "Plane-wave PAW r²SCAN, at a cutoff of 450 eV, with no spin–orbit coupling, zero-point energy or entropy. The periodic cell has 216 sites and one guest for every 1.00 nm² of the boundary, 7.6 Å from its images. Its size is fixed, and its second boundary, whose atoms are held, is 12.5 Å away. The learned potential PET-MAD proposed forms at the boundary from 25 starts. r²SCAN relaxed 7 of those forms, mostly the likeliest to be lowest. The perfect crystal, in a cell of 108 sites, was searched likewise. The starts had the guest both on sites and in holes, and an atom that it replaces goes to the perfect crystal. A guest beside a vacancy wasn't tried, and a large one may lie lower there. Relaxations ran to 0.015 eV/Å, looser than the program's default, on 3 k-points with a Gaussian smearing of 0.25 eV. Each energy is a single point on 24 k-points, at a smearing of 0.15 eV, with a search for lower electronic states, extrapolated to no smearing. In those the program solves a few k-points and interpolates to the rest, which isn't its default, and the search's trials take a coarser mesh. The other cells' meshes are about as dense. The other methods are such single points on r²SCAN's lowest structures, scaled to their own volume of Cu: PBEsol (360 eV, lengths × 0.9964) and RPBE (360 eV, lengths × 1.0269). Neighbours are an element's atoms up to 1.25 times as far as its nearest. A segregation energy is a form's energy less that of the guest's lowest form in the perfect crystal, so a negative one means that the boundary binds it. Whether the guest would dissolve or precipitate isn't tested.", "known_errors": "In our tests on 14 cases in metals, twice the area moved the lowest segregation energy by 0.04 eV on average (6% of the mean size, and at most 0.20 eV), and the change in the work of separation by 0.05 eV on average (5% of the mean size, and at most 0.39 eV). Harder searches on other potentials found a form over 0.05 eV lower, in the bulk or at the boundary, in none of 40 random cases, and on the faces in 1 of 40.", "lab_check": "This sort missed its lab check, of segregation energies in metals. Differences between guests' enthalpies in one metal were off by 0.43 eV, or 139% of their measured size. The median of three of our higher-energy boundaries stood for a polycrystal. Ours is the lowest site's energy at 0 K, while a measurement is made hot, and averages over many sites.", "clean_boundary": {"method": "r²SCAN", "crystal": "fcc", "sigma": 27, "disorientation_deg": 31.59, "energy_J_m2": 0.767, "excess_volume_A": 0.1, "work_of_separation_J_m2": 3.08, "roomiest_hole_radius_A": 1.9, "roomiest_hole_radius_in_the_bulk_A": 1.79, "repeat_in_coincidence_cells": 2, "found_by": "A search of 4,129 trials on interatomic potentials, ranked by the learned PET-MAD, varied the grains' slide, the boundary's number of atoms and its repeat, at the crystal's composition. r²SCAN relaxed the lowest candidates, and this is the lowest of those that ended soundly, or the simplest that ties with it. Another form lies within 3% of its energy."}, "in_the_perfect_crystal": [{"form": "in place of Cu", "r²SCAN": {"site_without_the_guest": {"neighbours": "12 Cu at a mean 2.53 Å", "Voronoi_volume_A3": 11.4}, "guest_to_neighbours_A": {"Cu": [2.61, 2.62, 2.62, 2.62, 2.62, 2.62, 2.62, 2.62, 2.62, 2.62, 2.62, 2.62]}, "guest_Voronoi_volume_A3": 12.6, "largest_move_of_the_host_A": 0.09, "guest_Bader_charge_e": 0.42}}], "at_the_boundary": [{"form": "in place of Cu, 3.0 Å from the plane (the roomiest site)", "such_places_per_nm2": 6.02, "r²SCAN": {"site_without_the_guest": {"neighbours": "13 Cu at a mean 2.64 Å", "Voronoi_volume_A3": 12.6}, "guest_to_neighbours_A": {"Cu": [2.59, 2.6, 2.69, 2.7, 2.7, 2.75, 2.75, 2.75, 2.76, 2.76, 2.76, 2.77, 2.84]}, "guest_Voronoi_volume_A3": 13.9, "largest_move_of_the_host_A": 0.18, "guest_Bader_charge_e": 0.43, "segregation_energy_eV": -0.66}}, {"form": "in place of Cu, 1.0 Å from the plane", "such_places_per_nm2": 6.02, "r²SCAN": {"site_without_the_guest": {"neighbours": "12 Cu at a mean 2.57 Å", "Voronoi_volume_A3": 12.0}, "guest_to_neighbours_A": {"Cu": [2.59, 2.59, 2.6, 2.65, 2.65, 2.67, 2.67, 2.71, 2.72, 2.74, 2.84, 2.84, 3.09]}, "guest_Voronoi_volume_A3": 13.7, "largest_move_of_the_host_A": 0.29, "guest_Bader_charge_e": 0.43, "segregation_energy_eV": -0.37}}, {"form": "in place of Cu, 2.0 Å from the plane", "such_places_per_nm2": 6.02, "r²SCAN": {"site_without_the_guest": {"neighbours": "12 Cu at a mean 2.56 Å", "Voronoi_volume_A3": 11.7}, "guest_to_neighbours_A": {"Cu": [2.56, 2.56, 2.58, 2.58, 2.59, 2.63, 2.63, 2.68, 2.68, 2.74, 2.74, 2.9]}, "guest_Voronoi_volume_A3": 13.2, "largest_move_of_the_host_A": 0.15, "guest_Bader_charge_e": 0.4, "segregation_energy_eV": -0.21}}, {"form": "in place of Cu, 1.4 Å from the plane", "such_places_per_nm2": 6.02, "r²SCAN": {"site_without_the_guest": {"neighbours": "11 Cu at a mean 2.49 Å", "Voronoi_volume_A3": 11.5}, "guest_off_that_site_A": 0.4, "guest_to_neighbours_A": {"Cu": [2.6, 2.6, 2.62, 2.62, 2.62, 2.63, 2.65, 2.65, 2.68, 2.74, 2.74]}, "guest_Voronoi_volume_A3": 13.9, "largest_move_of_the_host_A": 0.62, "guest_Bader_charge_e": 0.45, "segregation_energy_eV": -0.17}}, {"form": "in place of Cu, 2.6 Å from the plane", "such_places_per_nm2": 6.02, "r²SCAN": {"site_without_the_guest": {"neighbours": "12 Cu at a mean 2.54 Å", "Voronoi_volume_A3": 11.5}, "guest_to_neighbours_A": {"Cu": [2.59, 2.59, 2.59, 2.59, 2.61, 2.61, 2.63, 2.67, 2.67, 2.67, 2.67, 2.69]}, "guest_Voronoi_volume_A3": 12.9, "largest_move_of_the_host_A": 0.14, "guest_Bader_charge_e": 0.4, "segregation_energy_eV": -0.11}}, {"form": "in place of Cu, 0.3 Å from the plane", "such_places_per_nm2": 6.02, "r²SCAN": {"site_without_the_guest": {"neighbours": "12 Cu at a mean 2.55 Å", "Voronoi_volume_A3": 11.5}, "guest_to_neighbours_A": {"Cu": [2.56, 2.56, 2.58, 2.58, 2.63, 2.63, 2.65, 2.65, 2.66, 2.67, 2.73, 2.92, 3.05]}, "guest_Voronoi_volume_A3": 13.0, "largest_move_of_the_host_A": 0.24, "guest_Bader_charge_e": 0.41, "segregation_energy_eV": -0.1}}, {"form": "in place of Cu, 2.3 Å from the plane (the tightest site)", "such_places_per_nm2": 6.02, "r²SCAN": {"site_without_the_guest": {"neighbours": "12 Cu at a mean 2.50 Å", "Voronoi_volume_A3": 11.0}, "guest_to_neighbours_A": {"Cu": [2.54, 2.54, 2.57, 2.57, 2.58, 2.58, 2.61, 2.62, 2.62, 2.62, 2.64, 2.65]}, "guest_Voronoi_volume_A3": 12.4, "largest_move_of_the_host_A": 0.26, "guest_Bader_charge_e": 0.4, "segregation_energy_eV": 0.3}}], "lowest_form": {"segregation_energy_eV": {"r²SCAN": -0.66, "PBEsol": -0.66, "RPBE": -0.54}, "agreement": "The methods agree on the sign. In r²SCAN, PBEsol and RPBE the boundary binds the guest. They span 0.12 eV, or 18% of the largest."}, "cohesion": {"method": "The cell is parted at the weakest cut that was found for the clean boundary (others may be as weak) by 13 Å of vacuum, with a dipole correction, and relaxed. The change in the work of separation is the guest's energy on the faces less that in its lowest form at the boundary (Rice and Wang's measure), so a positive one strengthens it and a negative one embrittles it. This is ideal brittle parting, with no plasticity, and it matters only as far as the guest gathers there. r²SCAN relaxed 7 of the potential's forms on the faces.", "lab_check": "This sort passed its lab check, of the sign of a guest's effect on cohesion in metals. Most of those measurements are loose, and the size of the change is unchecked.", "with_the_guest_in_its_lowest_form_on_or_just_under_either_face": {"form": "in place of Cu, 0.5 Å beneath the outermost plane of a face, though open to the vacuum", "r²SCAN": {"site_without_the_guest": {"neighbours": "8 Cu at a mean 2.54 Å"}, "guest_off_that_site_A": 0.48, "guest_to_neighbours_A": {"Cu": [2.62, 2.62, 2.73, 2.74, 2.74, 2.75, 2.86, 2.87]}, "largest_move_of_the_host_A": 0.08, "guest_Bader_charge_e": 0.33, "change_in_work_function_eV": -0.05, "segregation_energy_eV": -1.37}, "change_in_work_of_separation_eV_per_guest": {"r²SCAN": -0.72, "PBEsol": -0.7, "RPBE": -0.57}, "at_this_coverage": {"r²SCAN": {"J_m2": -0.12, "percent_of_the_clean_work": -3.8}}, "agreement": "The methods agree on the sign. In r²SCAN, PBEsol and RPBE it lowers the work of separation of the boundary. They span 0.15 eV, or 21% of the largest."}, "with_the_guest_left_where_that_cut_finds_it": "That cut misses the guest, which stays 3.0 Å under a face."}, "structure": {"about": "The lowest form at the boundary, relaxed in r²SCAN, in Å, from the guest outwards. The boundary is normal to z.", "cell": [[7.585, 0.0, 0.0], [0.0, 13.138, 0.0], [0.0, 0.0, 24.966]], "atoms": "In 0.00 0.00 0.00; Cu -2.59 -0.01 -0.02; Cu 2.60 -0.01 -0.02; Cu 0.00 2.68 0.31; Cu 1.28 -2.14 1.03; Cu -1.29 -2.14 1.03; Cu -1.28 1.31 2.04; Cu 1.29 1.31 2.04; Cu -1.28 -0.66 -2.35; Cu 1.29 -0.66 -2.35; Cu -1.28 1.75 -1.71; Cu 1.29 1.75 -1.71; Cu 0.00 -2.49 -1.21; Cu 0.00 -0.81 2.72; Cu 2.53 2.60 0.30; Cu -2.53 2.60 0.30; Cu 2.53 -2.44 -1.18; Cu -2.53 -2.44 -1.18; Cu 2.52 -0.80 2.68; Cu -2.53 -0.80 2.68; Cu 0.01 1.03 -3.74; Cu 3.79 -2.08 1.00; Cu -3.79 1.25 1.97; Cu -3.79 -0.65 -2.30; Cu -3.79 1.71 -1.67; Cu 1.26 -4.31 -0.10; Cu -1.27 -4.31 -0.10; Cu 1.26 4.17 -1.32; Cu -1.27 4.17 -1.32; Cu 1.25 3.80 2.24; Cu -1.28 3.80 2.24; Cu -0.01 -4.10 2.06; Cu 1.26 0.54 4.38; Cu -1.27 0.54 4.38; Cu 0.01 -1.40 -4.40; Cu -2.53 1.03 -3.75; Cu 2.54 1.03 -3.74; Cu -1.26 -3.15 -3.29; Cu 1.27 -3.15 -3.29; Cu -0.01 2.65 3.96; Cu 0.00 3.42 -3.32; Cu 1.26 -2.80 3.66; Cu -1.28 -2.80 3.66; Cu -0.01 5.11 0.64; Cu 2.53 -4.10 2.06; Cu -2.54 -4.10 2.06; Cu -2.52 -1.39 -4.40; Cu 2.54 -1.39 -4.40; Cu 2.52 2.65 3.96; Cu 0.00 -4.92 -2.21; Cu -2.53 3.42 -3.32; Cu -2.54 2.65 3.96; Cu 2.54 3.42 -3.32; Cu -0.01 -1.42 5.23; Cu 2.52 5.09 0.63; Cu -2.54 5.09 0.63; Cu 3.79 -4.29 -0.10; Cu 3.79 4.15 -1.31; Cu 3.78 3.76 2.22; Cu 3.79 0.55 4.36; Cu -1.25 0.26 -5.73; Cu 1.28 0.25 -5.73; Cu -3.79 -3.14 -3.27; Cu 2.53 -4.91 -2.20; Cu 3.78 -2.79 3.65; Cu -2.53 -4.91 -2.20; Cu 2.52 -1.42 5.23; Cu -2.54 -1.42 5.23; Cu -1.25 2.67 -5.32; Cu 1.28 2.67 -5.32; Cu 1.26 -6.14 1.57; Cu -1.28 -6.14 1.57; Cu 0.00 5.81 -2.88; Cu -0.01 5.71 3.27; Cu 0.01 -3.87 -5.36; Cu 1.26 2.34 6.08; Cu -1.27 2.34 6.08; Cu 1.26 6.56 -0.88; Cu -1.27 6.57 -0.88; Cu -1.27 -5.38 3.99; Cu 1.26 -5.38 3.99; Cu 0.00 -3.92 5.58; Cu -3.78 0.26 -5.74; Cu -1.25 -2.04 -6.46; Cu 1.25 0.03 6.78; Cu 1.28 -2.04 -6.46; Cu -1.28 0.03 6.78; Cu 2.53 5.81 -2.88; Cu -2.53 5.81 -2.88; Cu 1.26 4.61 5.06; Cu -1.27 4.61 5.06; Cu 2.53 5.70 3.27; Cu -2.54 5.70 3.27; Cu -3.78 2.67 -5.32; Cu -2.52 -3.86 -5.36; Cu 2.54 -3.86 -5.36; Cu -1.26 -5.66 -4.29; Cu 1.27 -5.66 -4.29; Cu -1.26 5.11 -4.94; Cu 1.27 5.11 -4.94; Cu 2.53 -3.92 5.58; Cu -2.53 -3.92 5.58; Cu 3.79 -6.15 1.56; Cu 0.02 1.72 -7.26; Cu 3.78 2.34 6.07; Cu 3.78 6.56 -0.88; Cu 1.26 -2.37 7.18; Cu -1.27 -2.37 7.18; Cu 3.79 -5.38 3.99; Cu 3.78 0.03 6.77; Cu -3.78 -2.04 -6.46; Cu 3.79 4.61 5.06; Cu -2.51 1.72 -7.26; Cu 2.54 1.72 -7.26; Cu -3.79 -5.66 -4.29; Cu -3.79 5.11 -4.94; Cu 0.01 4.22 -6.91; Cu -1.25 -0.22 -8.14; Cu 1.28 -0.22 -8.14; Cu 0.00 4.15 7.18; Cu -0.01 1.66 8.14; Cu 3.79 -2.37 7.18; Cu -2.52 4.22 -6.91; Cu 2.54 4.22 -6.91; Cu 2.53 4.15 7.18; Cu -2.53 4.15 7.18; Cu 2.52 1.66 8.14; Cu -2.53 1.66 8.14; Cu -1.25 -4.29 -7.50; Cu 1.28 -4.29 -7.50; Cu 0.00 -0.75 8.77; Cu 0.00 -6.50 6.00; Cu 0.01 -2.29 -8.58; Cu -3.78 -0.22 -8.14; Cu -1.26 -4.80 7.56; Cu 1.27 -4.80 7.56; Cu 0.01 -6.33 -6.53; Cu 2.53 -0.75 8.77; Cu -2.53 -0.75 8.77; Cu 2.53 -6.50 6.00; Cu -2.53 -6.50 6.00; Cu -2.51 -2.29 -8.58; Cu 2.54 -2.29 -8.58; Cu -1.25 3.08 -8.82; Cu 1.28 3.08 -8.82; Cu -2.52 -6.32 -6.53; Cu -3.78 -4.29 -7.50; Cu 2.54 -6.32 -6.53; Cu 0.00 -3.13 9.19; Cu -3.79 -4.80 7.56; Cu 0.01 1.12 -9.82; Cu -1.26 3.42 9.22; Cu 1.27 3.42 9.22; Cu -2.52 -3.13 9.19; Cu 2.53 -3.13 9.19; Cu -3.78 3.08 -8.82; Cu -2.51 1.12 -9.82; Cu 2.54 1.12 -9.82; Cu -1.26 5.97 8.20; Cu 1.27 5.97 8.20; Cu -1.25 5.63 -8.54; Cu 1.28 5.63 -8.54; Cu -1.26 0.90 10.21; Cu 1.26 0.90 10.21; Cu -3.79 3.42 9.22; Cu -1.25 -0.94 -10.55; Cu 1.28 -0.94 -10.55; Cu 0.01 -5.45 -9.26; Cu -3.79 5.97 8.20; Cu -3.78 5.63 -8.54; Cu -1.25 -3.49 -10.26; Cu 1.28 -3.49 -10.26; Cu -3.79 0.90 10.21; Cu -1.26 -1.45 10.83; Cu 1.27 -1.46 10.83; Cu -2.51 -5.45 -9.26; Cu 2.54 -5.45 -9.26; Cu 0.01 -5.51 9.62; Cu -3.78 -0.94 -10.55; Cu 0.01 4.28 -10.50; Cu -2.52 -5.51 9.62; Cu 2.54 -5.51 9.62; Cu -3.78 -3.49 -10.26; Cu 0.01 5.20 10.26; Cu -3.79 -1.45 10.84; Cu 0.01 2.70 11.27; Cu -2.51 4.28 -10.50; Cu 2.54 4.28 -10.50; Cu -2.52 5.20 10.26; Cu 2.54 5.20 10.26; Cu -1.25 2.29 -11.57; Cu 1.28 2.29 -11.57; Cu -2.52 2.70 11.27; Cu 2.54 2.70 11.27; Cu -1.25 -3.89 11.20; Cu 1.28 -3.89 11.19; Cu -3.78 2.29 -11.56; Cu 0.01 -2.35 -12.17; Cu 0.01 0.24 12.44; Cu -3.78 -3.89 11.20; Cu -2.52 -2.35 -12.17; Cu 2.54 -2.35 -12.17; Cu -2.52 0.24 12.44; Cu 2.54 0.24 12.44; Cu -1.25 6.35 -10.94; Cu 1.28 6.35 -10.94; Cu 0.02 -4.84 -11.83; Cu -2.51 -4.84 -11.83; Cu 2.55 -4.84 -11.83; Cu -3.78 6.35 -10.94; Cu -1.25 4.54 12.34; Cu 1.28 4.54 12.34; Cu -1.24 -6.30 11.61; Cu 1.28 -6.30 11.61; Cu -3.78 4.54 12.34; Cu -3.77 -6.30 11.61"}, "run_times": ["relaxations with the learned potential PET-MAD, which propose the guest's sites, 3 runs (108 to 216 atoms): 190 to 428 s each on 16 vCPUs (AMD EPYC, Intel Xeon).", "r²SCAN relaxation, 4 runs (108 to 109 atoms): 95 to 339 s each on 8 vCPUs (AMD EPYC, Intel Xeon).", "r²SCAN single point, with a search for lower electronic states, in the DFT code, 2 runs (108 atoms): 354 to 466 s each on 16 vCPUs (AMD EPYC).", "PBEsol stresses of the perfect crystal, for its lattice, in the DFT code (1 atoms): 4 s on 16 vCPUs (AMD EPYC).", "PBEsol single point, with a search for lower electronic states, in the DFT code, 2 runs (108 atoms): 319 to 676 s each on 8 vCPUs (AMD EPYC, Intel Xeon).", "RPBE stresses of the perfect crystal, for its lattice, in the DFT code (1 atoms): 5 s on 16 vCPUs (AMD EPYC).", "RPBE single point, with a search for lower electronic states, in the DFT code, 2 runs (108 atoms): 466 to 721 s each on 8 vCPUs (AMD EPYC, Intel Xeon).", "r²SCAN relaxation, 13 runs (216 atoms): 157 to 525 s each on 16 vCPUs (AMD EPYC, AMD EPYC 9755, Intel Xeon, Intel Xeon 6975P-C).", "r²SCAN single point, with a search for lower electronic states, in the DFT code, 11 runs (216 atoms): 59 to 99 s each on one H100.", "PBEsol single point, with a search for lower electronic states, in the DFT code, 4 runs (216 atoms): 30 to 36 s each on one H100.", "PBEsol single point, with a search for lower electronic states, in the DFT code (216 atoms): 695 s on 16 vCPUs (AMD EPYC).", "RPBE single point, with a search for lower electronic states, in the DFT code, 4 runs (216 atoms): 35 to 42 s each on one H100.", "RPBE single point, with a search for lower electronic states, in the DFT code (216 atoms): 2,165 s on 16 vCPUs (Intel Xeon).", "r²SCAN relaxation, 6 runs (216 to 217 atoms): 13 to 20 s each on one H100.", "r²SCAN single point, with a search for lower electronic states, in the DFT code (216 atoms): 1,281 s on 32 vCPUs (AMD EPYC)."]}